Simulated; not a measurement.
{"material": "Fm-3m Cs₂PtCl₆(110) on P-3m1 SrMg₂As₂(10-11)", "family": "junctions of semiconductors and insulators", "design": {"substrate": "SrMg2As2", "film": "Cs2PtCl6", "fit": 1}, "method": "One abrupt interface between two stoichiometric slabs in vacuum, at 0 K, with the film strained to the substrate. Indices are on the axes of each space group's standard setting. Each crystal was relaxed beforehand in r²SCAN+rVV10 in VASP. The learned potential PET-MAD ranked its faces and endings, and with D3 chose the arrangement, and but for magnetic metals and some other magnets set the film's thinning and inner displacements and each slab's far face, which DFT holds as they are. r²SCAN+rVV10 in our DFT code (PAW, 480 eV, dipole correction) relaxed up to 6 Å on each side of the interface, and the same atoms of each slab alone, for up to three pairs of endings. The values are those of the pair with the highest work of separation less the cost of its two cuts, which is the potential's less what the bare slabs gain in DFT. Band edges are those of the unstrained bulk crystals in HSE06, plus any spin–orbit shift from r²SCAN in VASP, lined up by the atoms' potentials in each slab's middle, and followed to the interface along any field there.", "check_against_measurements": {"summary": "The valence offsets were compared with published measurements on 103 pairs, whatever face was measured, and the conduction offsets on 40, many of them derived from measured gaps. They were 0.91 and 0.93 eV off (root mean square). Half of the valence offsets were within 0.38 eV, but 19 missed by over 1 eV, and the worst by 3.9 eV. Sorted afterwards, those with a face that is said to be made neutral by a partly filled plane, or with a warning of a field, did no better than predicting no change, and those with a gap of over 6 eV were about 1.2 eV off. The work and the dipole are unchecked. About a fifth of the library was added after this comparison: most of its magnets, ordered alloys and semimetals, every crystal of over 24 atoms, and those with Pr, Nd or a noble gas.", "properties": {"valence offset": {"bar": "missed, with a mean error in a change of 0.92 eV, against a bar of 0.35 and 1.76 for predicting no change", "least_change_taken_as_resolved": "0.95 eV"}, "conduction offset": {"bar": "missed, with a mean error in a change of 0.70 eV, against a bar of 0.35 and 1.42 for predicting no change", "least_change_taken_as_resolved": "0.95 eV"}}}, "known_limit": "Our DFT code often warns that a k-mesh, which is shifted off Γ, lacks the crystal's symmetry. For 107 bulk crystals with that warning, the HSE06 gaps were within 0.1 eV of VASP's. Its effect on the slabs is untested.", "warnings": ["Nothing tests how far the two crystals would react in time, or whether this interface could be grown. Other faces, endings or oxygen contents can give very different values."], "caution": "Some of these results are doubtful; see the notes after them.", "substrate": {"formula": "SrMg2As2", "space_group": "P-3m1", "lattice_lengths_A": [4.402, 4.402, 7.389], "face": "(10-11)", "cells_in_the_ending": 1, "outer_planes_before_relaxing": "Mg, SrAs at 0.9 Å, As at 1.2 Å, Mg at 2.0 Å", "on_the_relaxed_bare_face": "each element's outermost atom lies at a depth of 0.0 Å for Mg, 0.4 Å for As and 0.7 Å for Sr", "hse06_gap_eV": 1.86, "r2scan_rvv10_gap_without_spin_orbit_coupling_eV": 1.7, "spin_orbit_coupling_included": true, "bare_ionisation_energy_eV": 4.02, "bare_electron_affinity_eV": 2.16}, "film": {"formula": "Cs2PtCl6", "space_group": "Fm-3m", "lattice_lengths_A": [10.153, 10.153, 10.153], "face": "(110)", "cells_in_the_ending": 1, "outer_planes_before_relaxing": "Cl₂, Cs₂PtCl₂ at 1.7 Å (the cut goes through a plane of Cl₄, and leaves it partly filled, with Cl₂)", "on_the_relaxed_bare_face": "each element's outermost atom lies at a depth of 0.0 Å for Cl, 1.6 Å for Cs and 1.6 Å for Pt", "note": "The lattice lengths are the unstrained crystal's, and the bare levels the strained film's.", "hse06_gap_eV": 3.15, "r2scan_rvv10_gap_without_spin_orbit_coupling_eV": 2.18, "spin_orbit_coupling_included": true, "bare_ionisation_energy_eV": 7.79, "bare_electron_affinity_eV": 4.64}, "fit": "2 cells of Cs₂PtCl₆(110) on 4 of SrMg₂As₂(10-11), with [001] along [01-1-1], in 146.4 Å² and 228 atoms; the film is strained by +4.7% and −4.1% in the plane and −0.4% along its normal", "values": {"valence_offset_eV": -2.68, "conduction_offset_eV": -1.38, "work_of_separation_J_per_m2": 0.42, "shortest_distance_across_A": 2.33, "interface_dipole_eV": 1.1, "alignment": "staggered (type II), with the lower conduction edge in Cs₂PtCl₆ and the higher valence edge in SrMg₂As₂"}, "standard_errors": {"valence_offset_eV": 0.2, "conduction_offset_eV": 0.2, "interface_dipole_eV": 0.2}, "definitions": {"valence_offset_eV": "The film's valence edge less the substrate's.", "conduction_offset_eV": "The film's conduction edge less the substrate's.", "work_of_separation_J_per_m2": "The energy to part the interface into two relaxed slabs, with the film still strained.", "shortest_distance_across_A": "The shortest distance between an atom of the substrate and one of the film.", "interface_dipole_eV": "How far joining raises the film's levels against the substrate's, from where a common vacuum level puts them.", "standard_errors": "Rough allowances for tied endings, a field in a slab, charge in r²SCAN's bands or a semimetal's gap on the k-mesh. They aren't statistical, and leave out the method's own error."}, "search": ["the learned potential PET-MAD, with D3's dispersion, relaxed 32 placings, and has a work of separation of 0.55 J/m² for this one", "SrMg₂As₂ ends, before relaxing and in one cell of its face, in Mg, SrAs at 0.9 Å, As at 1.2 Å, Mg at 2.0 Å", "Cs₂PtCl₆ ends, before relaxing and in one cell of its face, in Cl₂, Cs₂PtCl₂ at 1.7 Å (the cut goes through a plane of Cl₄, and leaves it partly filled, with Cl₂)"], "other_endings": [], "bonding": "shortest distance across 2.33 Å (Cl–Mg, the film's atom first); contacts within 1.17 times their covalent radii and 0.7 Å of both atoms' shortest: Cl–Mg 2.0 per nm² at 2.33–2.47 Å, Cl–Sr 2.7 per nm² at 2.78–3.24 Å, Cs–As 0.7 per nm² at 4.18 Å, Cs–Mg 0.7 per nm² at 4.43 Å, Cs–Sr 0.7 per nm² at 5.12 Å", "structure": {"cell_A": [[-6.603, 8.314, 0.0], [-11.005, -8.314, 0.0], [0.0, 0.0, 56.0]], "symbols": "Mg As Sr As Mg Mg As Sr As Mg Mg As Sr As Mg Mg As Sr As Mg Mg As Sr As Mg Mg As Sr As Mg Mg As Sr As Mg Mg As Sr As Mg Mg As Sr As Mg Mg As Sr As Mg Mg As Sr As Mg Mg As Sr As Mg Mg As Sr As Mg Mg As Sr As Mg Mg As Sr As Mg Mg As Sr As Mg Mg As Sr As Mg Mg As Sr As Mg Mg As Sr As Mg Mg As Sr As Mg Mg As Sr As Mg Mg As Sr As Mg Mg As Sr As Mg Mg As Sr As Mg Cl Cl Cs Cs Pt Cl Cl Cl Cl Cl Cl Cs Cs Pt Cl Cl Cl Cl Cl Cl Cs Cs Pt Cl Cl Cl Cl Cl Cl Cs Cs Pt Cl Cl Cl Cl Cl Cl Cs Cs Pt Cl Cl Cl Cl Cl Cl Cs Cs Pt Cl Cl Cl Cl Cl Cl Cs Cs Pt Cl Cl Cl Cl Cl Cl Cs Cs Pt Cl Cl Cl Cl Cl Cl Cs Cs Pt Cl Cl Cl Cl Cl Cl Cs Cs Pt Cl Cl Cl Cl Cl Cl Cs Cs Pt Cl Cl Cl Cl Cl Cl Cs Cs Pt Cl Cl Cl Cl", "substrate_atoms": 120, "positions_from_the_learned_potential_A": [[-11.01, 4.29, 7.23], [-6.6, -2.72, 7.64], [-4.4, -0.38, 7.91], [-11.01, 1.86, 8.14], [-13.21, 3.1, 8.98], [-6.6, -2.3, 10.29], [-4.4, -0.98, 11.03], [-11.01, 1.33, 11.31], [-6.6, -4.69, 11.58], [-11.0, 4.93, 12.3], [-4.4, -0.53, 13.68], [-11.0, 0.76, 14.44], [-13.21, 3.07, 14.68], [-4.4, -2.94, 14.92], [-6.6, -1.64, 15.68], [-11.0, 1.21, 17.07], [-13.21, 2.51, 17.83], [-11.0, 4.82, 18.07], [-6.6, -1.19, 18.31], [-13.21, 0.11, 19.07], [-13.21, 2.96, 20.46], [-11.0, 4.3, 21.11], [-6.63, -1.73, 21.47], [-13.22, 0.55, 21.69], [-11.0, 1.84, 22.39], [-11.05, 4.77, 23.74], [-6.59, -2.22, 24.52], [-13.14, -0.04, 25.16], [-11.08, 2.38, 24.85], [-6.47, -4.5, 25.96], [-6.6, 4.29, 7.23], [-8.8, 5.59, 7.64], [-6.6, 7.93, 7.91], [-6.6, 1.86, 8.14], [-8.8, 3.1, 8.98], [-8.8, 6.01, 10.29], [-6.6, 7.33, 11.03], [-6.6, 1.33, 11.31], [-8.8, 3.62, 11.58], [-6.6, 4.93, 12.3], [-6.6, 7.78, 13.68], [-6.6, 0.76, 14.44], [-8.8, 3.07, 14.68], [-6.6, 5.38, 14.92], [-2.2, -1.64, 15.68], [-6.6, 1.21, 17.07], [-8.8, 2.51, 17.83], [-6.6, 4.82, 18.07], [-2.2, -1.19, 18.31], [-8.8, 0.11, 19.07], [-8.8, 2.96, 20.46], [-6.61, 4.27, 21.14], [-8.79, 6.58, 21.51], [-8.81, 0.56, 21.64], [-6.64, 1.83, 22.46], [-6.62, 4.75, 23.78], [-8.82, 6.01, 24.65], [-8.88, -0.09, 25.74], [-6.59, 2.32, 25.0], [-8.88, 3.53, 25.6], [-13.21, -4.02, 7.23], [-15.41, -2.72, 7.64], [-13.21, -0.38, 7.91], [-2.2, 1.86, 8.14], [-4.4, 3.1, 8.98], [-15.41, -2.3, 10.29], [-13.21, -0.98, 11.03], [-2.2, 1.33, 11.31], [-4.4, 3.62, 11.58], [-13.21, -3.39, 12.3], [-13.21, -0.53, 13.68], [-2.2, 0.76, 14.44], [-4.4, 3.07, 14.68], [-13.21, -2.94, 14.92], [-15.41, -1.64, 15.68], [-2.2, 1.21, 17.07], [-4.4, 2.51, 17.83], [-13.21, -3.5, 18.07], [-15.41, -1.19, 18.31], [-4.4, 0.11, 19.07], [-4.4, 2.96, 20.46], [-13.2, -4.05, 21.16], [-15.41, -1.73, 21.44], [-4.39, 0.57, 21.69], [-2.18, 1.85, 22.51], [-13.22, -3.53, 23.79], [-15.41, -2.27, 24.41], [-4.45, -0.01, 24.87], [-2.24, 2.3, 25.14], [-4.43, 3.72, 25.71], [-8.81, -4.02, 7.23], [-11.01, -2.72, 7.64], [-8.81, -0.38, 7.91], [-8.81, -6.45, 8.14], [-11.01, -5.21, 8.98], [-11.01, -2.3, 10.29], [-8.81, -0.98, 11.03], [-15.41, 1.33, 11.31], [-11.01, -4.69, 11.58], [-8.8, -3.39, 12.3], [-8.8, -0.53, 13.68], [-15.41, 0.76, 14.44], [-11.0, -5.24, 14.68], [-8.8, -2.94, 14.92], [-11.0, -1.64, 15.68], [-15.41, 1.21, 17.07], [-11.0, -5.8, 17.83], [-8.8, -3.5, 18.07], [-11.0, -1.19, 18.31], [-11.0, -8.21, 19.07], [-11.0, -5.35, 20.46], [-8.81, -4.06, 21.19], [-10.98, -1.74, 21.53], [-11.0, -7.75, 21.72], [-8.8, -6.48, 22.58], [-8.73, -3.52, 23.86], [-11.0, -2.33, 24.63], [-6.54, 8.12, 25.39], [-8.73, -5.98, 25.21], [-11.0, -4.79, 25.48], [-3.06, 0.51, 48.77], [-5.67, -1.47, 48.77], [-3.16, 3.62, 47.13], [-6.67, 7.89, 47.14], [-4.37, -0.48, 47.12], [-9.55, 5.98, 47.12], [-5.79, 1.38, 47.12], [-5.67, -1.49, 45.44], [-3.05, 0.52, 45.45], [-9.12, 2.6, 45.27], [-6.21, 4.76, 45.27], [-9.33, 5.81, 43.57], [-6.0, 1.55, 43.57], [-4.92, 5.76, 43.6], [-3.48, 3.91, 43.59], [-6.35, 7.6, 43.6], [-6.21, 4.75, 41.93], [-9.12, 2.6, 41.93], [-3.07, 0.53, 41.68], [-5.67, -1.48, 41.68], [-3.27, 3.71, 40.02], [-6.57, 7.81, 40.02], [-4.37, -0.48, 40.02], [-9.53, 5.99, 40.02], [-5.81, 1.36, 40.02], [-5.66, -1.48, 38.35], [-3.06, 0.53, 38.36], [-9.12, 2.6, 38.1], [-6.22, 4.76, 38.1], [-9.32, 5.78, 36.44], [-6.02, 1.57, 36.44], [-4.92, 5.76, 36.44], [-3.47, 3.91, 36.44], [-6.36, 7.6, 36.44], [-6.21, 4.75, 34.78], [-9.12, 2.6, 34.78], [-3.07, 0.53, 34.53], [-5.67, -1.48, 34.53], [-3.27, 3.75, 32.94], [-6.6, 7.82, 32.91], [-4.37, -0.48, 32.87], [-9.55, 5.99, 32.84], [-5.81, 1.38, 32.9], [-5.71, -1.48, 31.22], [-3.08, 0.53, 31.17], [-9.22, 2.66, 31.06], [-6.33, 4.94, 30.67], [-9.6, 5.68, 29.32], [-6.12, 1.52, 29.5], [-4.81, 5.83, 29.14], [-3.39, 4.0, 29.42], [-6.27, 7.65, 28.61], [-5.91, 4.57, 27.48], [-8.85, 2.58, 27.87], [-8.57, -3.64, 48.77], [-11.17, -5.63, 48.77], [-8.67, -0.54, 47.13], [-12.17, 3.74, 47.14], [-9.87, -4.64, 47.12], [-15.05, 1.82, 47.12], [-11.29, -2.78, 47.12], [-11.18, -5.64, 45.44], [-8.56, -3.63, 45.45], [-14.62, -1.56, 45.27], [-11.71, 0.6, 45.27], [-14.84, 1.65, 43.57], [-11.51, -2.6, 43.57], [-10.42, 1.6, 43.6], [-8.98, -0.24, 43.59], [-11.85, 3.44, 43.6], [-11.72, 0.6, 41.93], [-14.62, -1.55, 41.93], [-8.57, -3.63, 41.68], [-11.17, -5.64, 41.68], [-8.77, -0.45, 40.02], [-12.07, 3.65, 40.02], [-9.87, -4.64, 40.02], [-15.03, 1.83, 40.02], [-11.31, -2.79, 40.02], [-11.17, -5.64, 38.35], [-8.57, -3.63, 38.36], [-14.62, -1.55, 38.1], [-11.72, 0.6, 38.1], [-14.83, 1.63, 36.44], [-11.52, -2.58, 36.44], [-10.42, 1.6, 36.44], [-8.97, -0.24, 36.44], [-11.86, 3.44, 36.44], [-11.72, 0.6, 34.78], [-14.62, -1.55, 34.78], [-8.57, -3.63, 34.53], [-11.17, -5.64, 34.53], [-8.8, -0.4, 32.91], [-12.07, 3.61, 32.93], [-9.85, -4.65, 32.86], [-15.02, 1.81, 32.88], [-11.28, -2.8, 32.84], [-11.12, -5.65, 31.16], [-8.49, -3.65, 31.23], [-14.75, -1.4, 30.93], [-11.69, 0.58, 30.92], [-14.62, 1.71, 29.36], [-11.16, -2.51, 29.37], [-10.33, 1.57, 29.37], [-7.97, -1.06, 28.14], [-5.92, -4.22, 28.19], [-11.36, 0.36, 27.66], [-14.18, -1.54, 27.72]], "relaxed_positions_A": [[-11.01, 4.29, 7.23], [-6.6, -2.72, 7.64], [-4.4, -0.38, 7.91], [-11.01, 1.86, 8.14], [-13.21, 3.1, 8.98], [-6.6, -2.3, 10.29], [-4.4, -0.98, 11.03], [-11.01, 1.33, 11.31], [-6.6, -4.69, 11.58], [-11.0, 4.93, 12.3], [-4.4, -0.53, 13.68], [-11.0, 0.76, 14.44], [-13.21, 3.07, 14.68], [-4.4, -2.94, 14.92], [-6.6, -1.64, 15.68], [-11.0, 1.21, 17.07], [-13.21, 2.51, 17.83], [-11.0, 4.82, 18.07], [-6.6, -1.19, 18.31], [-13.21, 0.11, 19.07], [-13.21, 2.96, 20.46], [-11.0, 4.29, 21.14], [-6.64, -1.72, 21.47], [-13.22, 0.56, 21.71], [-10.99, 1.84, 22.4], [-11.06, 4.79, 23.76], [-6.6, -2.2, 24.58], [-13.16, -0.01, 25.09], [-11.1, 2.4, 24.9], [-6.48, -4.48, 26.01], [-6.6, 4.29, 7.23], [-8.8, 5.59, 7.64], [-6.6, 7.93, 7.91], [-6.6, 1.86, 8.14], [-8.8, 3.1, 8.98], [-8.8, 6.01, 10.29], [-6.6, 7.33, 11.03], [-6.6, 1.33, 11.31], [-8.8, 3.62, 11.58], [-6.6, 4.93, 12.3], [-6.6, 7.78, 13.68], [-6.6, 0.76, 14.44], [-8.8, 3.07, 14.68], [-6.6, 5.38, 14.92], [-2.2, -1.64, 15.68], [-6.6, 1.21, 17.07], [-8.8, 2.51, 17.83], [-6.6, 4.82, 18.07], [-2.2, -1.19, 18.31], [-8.8, 0.11, 19.07], [-8.8, 2.96, 20.46], [-6.61, 4.27, 21.17], [-8.79, 6.59, 21.5], [-8.8, 0.57, 21.68], [-6.63, 1.85, 22.46], [-6.65, 4.75, 23.79], [-8.84, 6.02, 24.67], [-8.88, -0.1, 25.78], [-6.59, 2.32, 25.06], [-8.89, 3.55, 25.62], [-13.21, -4.02, 7.23], [-15.41, -2.72, 7.64], [-13.21, -0.38, 7.91], [-2.2, 1.86, 8.14], [-4.4, 3.1, 8.98], [-15.41, -2.3, 10.29], [-13.21, -0.98, 11.03], [-2.2, 1.33, 11.31], [-4.4, 3.62, 11.58], [-13.21, -3.39, 12.3], [-13.21, -0.53, 13.68], [-2.2, 0.76, 14.44], [-4.4, 3.07, 14.68], [-13.21, -2.94, 14.92], [-15.41, -1.64, 15.68], [-2.2, 1.21, 17.07], [-4.4, 2.51, 17.83], [-13.21, -3.5, 18.07], [-15.41, -1.19, 18.31], [-4.4, 0.11, 19.07], [-4.4, 2.96, 20.46], [-13.2, -4.05, 21.19], [-15.41, -1.71, 21.41], [-4.39, 0.57, 21.71], [-2.18, 1.87, 22.52], [-13.21, -3.54, 23.8], [-15.42, -2.27, 24.41], [-4.43, 0.0, 24.83], [-2.23, 2.31, 25.17], [-4.4, 3.73, 25.7], [-8.81, -4.02, 7.23], [-11.01, -2.72, 7.64], [-8.81, -0.38, 7.91], [-8.81, -6.45, 8.14], [-11.01, -5.21, 8.98], [-11.01, -2.3, 10.29], [-8.81, -0.98, 11.03], [-15.41, 1.33, 11.31], [-11.01, -4.69, 11.58], [-8.8, -3.39, 12.3], [-8.8, -0.53, 13.68], [-15.41, 0.76, 14.44], [-11.0, -5.24, 14.68], [-8.8, -2.94, 14.92], [-11.0, -1.64, 15.68], [-15.41, 1.21, 17.07], [-11.0, -5.8, 17.83], [-8.8, -3.5, 18.07], [-11.0, -1.19, 18.31], [-11.0, -8.21, 19.07], [-11.0, -5.35, 20.46], [-8.8, -4.06, 21.22], [-10.98, -1.74, 21.52], [-10.99, -7.74, 21.76], [-8.79, -6.45, 22.58], [-8.73, -3.53, 23.87], [-11.0, -2.32, 24.67], [-6.56, 8.2, 25.21], [-8.73, -5.96, 25.24], [-10.99, -4.75, 25.53], [-3.05, 0.51, 48.72], [-5.66, -1.48, 48.72], [-3.15, 3.61, 47.08], [-6.66, 7.89, 47.09], [-4.35, -0.49, 47.06], [-9.54, 5.97, 47.07], [-5.78, 1.37, 47.07], [-5.66, -1.49, 45.39], [-3.04, 0.52, 45.39], [-9.11, 2.59, 45.22], [-6.2, 4.75, 45.22], [-9.32, 5.8, 43.51], [-5.99, 1.55, 43.51], [-4.9, 5.75, 43.54], [-3.47, 3.91, 43.54], [-6.34, 7.59, 43.55], [-6.2, 4.75, 41.88], [-9.1, 2.6, 41.88], [-3.05, 0.52, 41.63], [-5.65, -1.49, 41.62], [-3.26, 3.7, 39.97], [-6.55, 7.8, 39.96], [-4.35, -0.48, 39.96], [-9.51, 5.98, 39.96], [-5.8, 1.36, 39.96], [-5.65, -1.49, 38.3], [-3.05, 0.52, 38.3], [-9.11, 2.6, 38.05], [-6.2, 4.75, 38.05], [-9.31, 5.78, 36.39], [-6.0, 1.57, 36.39], [-4.9, 5.75, 36.39], [-3.46, 3.91, 36.39], [-6.35, 7.59, 36.39], [-6.2, 4.75, 34.72], [-9.1, 2.6, 34.73], [-3.05, 0.52, 34.47], [-5.65, -1.49, 34.47], [-3.26, 3.76, 32.86], [-6.58, 7.8, 32.79], [-4.36, -0.49, 32.82], [-9.53, 5.98, 32.8], [-5.79, 1.37, 32.85], [-5.67, -1.5, 31.17], [-3.06, 0.51, 31.14], [-9.18, 2.65, 31.06], [-6.31, 4.88, 30.69], [-9.52, 5.66, 29.25], [-6.1, 1.5, 29.43], [-4.8, 5.77, 29.16], [-3.36, 3.95, 29.45], [-6.27, 7.57, 28.66], [-5.88, 4.46, 27.5], [-8.87, 2.54, 27.88], [-8.56, -3.65, 48.72], [-11.16, -5.64, 48.72], [-8.65, -0.54, 47.08], [-12.16, 3.73, 47.09], [-9.86, -4.64, 47.06], [-15.04, 1.81, 47.07], [-11.28, -2.78, 47.07], [-11.17, -5.65, 45.39], [-8.55, -3.64, 45.39], [-14.61, -1.56, 45.22], [-11.7, 0.59, 45.22], [-14.82, 1.64, 43.51], [-11.49, -2.61, 43.51], [-10.41, 1.59, 43.54], [-8.97, -0.25, 43.54], [-11.84, 3.44, 43.55], [-11.7, 0.59, 41.88], [-14.61, -1.56, 41.88], [-8.56, -3.64, 41.63], [-11.16, -5.64, 41.62], [-8.76, -0.46, 39.97], [-12.06, 3.65, 39.96], [-9.86, -4.64, 39.96], [-15.02, 1.83, 39.96], [-11.3, -2.8, 39.96], [-11.15, -5.65, 38.3], [-8.55, -3.64, 38.3], [-14.61, -1.56, 38.05], [-11.71, 0.59, 38.05], [-14.82, 1.62, 36.39], [-11.51, -2.59, 36.39], [-10.41, 1.59, 36.39], [-8.96, -0.25, 36.39], [-11.85, 3.44, 36.39], [-11.7, 0.59, 34.72], [-14.61, -1.56, 34.73], [-8.56, -3.64, 34.47], [-11.16, -5.64, 34.47], [-8.78, -0.42, 32.76], [-12.06, 3.61, 32.81], [-9.84, -4.65, 32.81], [-15.02, 1.81, 32.84], [-11.27, -2.8, 32.81], [-11.12, -5.66, 31.13], [-8.5, -3.66, 31.18], [-14.72, -1.41, 30.95], [-11.7, 0.59, 30.96], [-14.6, 1.63, 29.3], [-11.2, -2.49, 29.32], [-10.35, 1.59, 29.4], [-8.13, -1.04, 28.28], [-5.96, -4.18, 28.26], [-11.45, 0.42, 27.69], [-14.2, -1.63, 27.7]], "largest_force_eV_per_A": 0.03}, "notes_on_the_results": {"warnings": ["Cs₂PtCl₆'s bare levels, and so the dipole, are those of its partly filled plane, and may be far from a real surface's. So may the line-up, where the crystals hardly bond.", "In r²SCAN's narrower gaps the two crystals' bands overlap, so charge that passes between them may make the offsets too small.", "The joined cell has rearranged, moving an atom of Cl in Cs₂PtCl₆ by 1.5 Å, and another search could end elsewhere.", "The crystals have begun to react or mix, and the values include that. These atoms have lost at least half of their shortest bonds to their own crystal, and are bonded to the other: 1 Cl of Cs₂PtCl₆ (from Pt to Sr) and 1 Cl of Cs₂PtCl₆ (from Pt to Mg)."]}, "run_times": ["structure search with the learned potential PET-MAD and D3 (228 atoms): 608 s on 16 vCPUs (AMD EPYC).", "r²SCAN+rVV10 potentials and edges of a bulk crystal in our DFT code, 2 runs (5 to 9 atoms): 5 to 8 s each on 16 vCPUs (AMD EPYC).", "HSE06 band edges of a bulk crystal in our DFT code, 2 runs (5 to 9 atoms): 10 to 12 s each on 16 vCPUs (AMD EPYC).", "r²SCAN+rVV10 relaxation of a slab in our DFT code, 3 runs (108 to 228 atoms): 178 to 2,618 s each on 16 vCPUs (Intel Xeon).", "r²SCAN+rVV10 single point of a slab in our DFT code, 3 runs (108 to 228 atoms): 103 to 993 s each on 16 vCPUs (Intel Xeon)."]}